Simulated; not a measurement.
{"material": "Fm-3m CdF₂(111) on P-3m1 GeSb₄Te₇(0001)", "family": "junctions of semiconductors and insulators", "design": {"substrate": "GeSb4Te7", "film": "CdF2", "fit": 1}, "method": "Our DFT code. r²SCAN+rVV10 with PAW at 480 eV and a dipole correction, on two stoichiometric slabs that meet at one interface, in vacuum. A metal's slab is about 12 Å thick, and another's about 18 to 22 Å, or less in the densest crystals. The learned potential PET-MAD, with D3, thins the strained film, relaxes each slab's far face, and searches the placings of a few stored endings. It moves a magnetic metal, and some other magnets, only as a whole, and those thin as a usual metal does. For up to three pairs of endings, DFT then relaxes up to 6 Å on each side of the interface, with the rest of the film rigid, and the same atoms of each slab alone. The values are those of the pair with the highest work of separation less the cost of its two cuts, which is the potential's less what the bare slabs gain in DFT. Band edges are the unstrained bulk crystals' in HSE06, plus spin–orbit shifts from r²SCAN in VASP where an element is as heavy as Cu (in a magnet, only with Se, Br, Te or I). They are lined up by the atoms' potentials in each slab's middle, and followed to the interface along any field there. Where a metal's carriers enter r²SCAN's own bands, they are read just behind the relaxed atoms. The crystals were relaxed once beforehand in VASP's r²SCAN+rVV10, and PET-MAD ranked their faces.", "check_against_measurements": {"summary": "The valence offsets were compared with published measurements on 103 pairs, whatever face was measured, and the conduction offsets on 40, many of them derived from measured gaps. They were 0.91 and 0.93 eV off (root mean square). Half of the valence offsets were within 0.38 eV, but 19 missed by over 1 eV, and the worst by 3.9 eV. Sorted afterwards, those with a face that is said to be made neutral by a partly filled plane, or with a warning of a field, did no better than predicting no change, and those with a gap of over 6 eV were about 1.2 eV off. The work and the dipole are unchecked. About a fifth of the library was added after this comparison: most of its magnets, ordered alloys and semimetals, every crystal of over 24 atoms, and those with Pr, Nd or a noble gas.", "properties": {"valence offset": {"bar": "missed, with a mean error in a change of 0.92 eV, against a bar of 0.35 and 1.76 for predicting no change", "least_change_taken_as_resolved": "0.95 eV"}, "conduction offset": {"bar": "missed, with a mean error in a change of 0.70 eV, against a bar of 0.35 and 1.42 for predicting no change", "least_change_taken_as_resolved": "0.95 eV"}}}, "known_limit": "Our DFT code often warns that a k-mesh, which is shifted off Γ, lacks the crystal's symmetry. For 107 bulk crystals with that warning, the HSE06 gaps were within 0.1 eV of VASP's. Its effect on the slabs is untested.", "no_result": "The band edges of bulk GeSb₄Te₇ couldn't be calculated, so no DFT was run on the interface. The electrons did not reach self-consistency.", "run_times": ["structure search with the learned potential PET-MAD and D3 (108 atoms): 231 s on 16 vCPUs (AMD EPYC).", "r²SCAN+rVV10 potentials and edges of a bulk crystal in our DFT code, 2 runs (3 to 12 atoms): 8 to 17 s each on 16 vCPUs (AMD EPYC).", "HSE06 band edges of a bulk crystal in our DFT code, 2 runs (3 to 12 atoms): 5 to 36 s each on 16 vCPUs (AMD EPYC)."]}